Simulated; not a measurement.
{"formula": "YCu3Te3", "space_group": "Pnnm", "property": "effective masses", "method": {"name": "r²SCAN without spin–orbit coupling or phonons, as the bare bands' conductivity masses, averaged over each edge's carriers at 300 K", "program": "The DFT code and BoltzTraP2 26.3.1", "known_error": "In our tests against HSE06 with spin–orbit coupling, r²SCAN's mean masses were 8% off for the electrons of 12 semiconductors and 13% off for the holes of nine, which were mostly too light."}, "notes": ["A carrier's mass is the harmonic mean over directions.", "The distance to the next band is the least at one k-point, among the states within 0.1 eV of the edge.", "Spin–orbit coupling on its heavy atoms can change the masses markedly.", "The remaining notes are on the crystal's structure and ground state.", "The ground state's band edges weren't searched for again with spin–orbit coupling, so its gap with that may be too wide. The ground state's two gaps alone don't show whether spin–orbit coupling has inverted the bands.", "r²SCAN puts Cu's and Ag's filled d levels too high, so such a compound's gap is typically 0.6 to 1.1 eV too narrow, and can close.", "With spin–orbit coupling a gap in r²SCAN is usually too narrow, unless the bands are inverted, so it needn't be nearer the real one than the gap without."], "caution": "The crystal's structure or ground state is in some doubt; see the notes after the results.", "values": {"electron_mass_mₑ": 0.53, "electron_masses_by_direction_mₑ": {"along c": 0.43, "along b": 0.56, "along a": 0.64}, "electron_density_of_states_mass_mₑ": 0.64, "effective_density_of_conduction_states_at_300_K_per_cm3": 1.3e+19, "conduction_bottom_at": "Γ", "distance_to_the_next_conduction_band_eV": 0.0, "hole_mass_mₑ": 0.39, "hole_masses_by_direction_mₑ": {"along c": 0.26, "along b": 0.5, "along a": 0.57}, "hole_density_of_states_mass_mₑ": 0.49, "effective_density_of_valence_states_at_300_K_per_cm3": 8.5e+18, "valence_top_at": "Γ", "distance_to_the_next_valence_band_eV": 0.0}, "structure": {"cell": {"a": 6.942, "b": 7.633, "c": 12.733}, "sites": [["Y", "4e", 0, 0, 0.1623], ["Cu", "4g", 0.3749, 0.1274, 0], ["Cu", "8h", 0.1224, 0.63, 0.1746], ["Te", "4g", 0.2503, 0.8013, 0], ["Te", "8h", 0.2378, 0.8167, 0.3372]], "relaxed_in": "r²SCAN", "starting_structure": "a guess, made by putting other elements into another crystal's structure, and relaxing or resizing it with learned potentials"}, "ground_state": {"method": "r²SCAN", "program": "dft", "energy_above_hull_meV_per_atom": 15, "magnetic_order": "none"}, "notes_on_the_results": {"notes": ["The remaining notes are on the crystal's structure and ground state.", "Learned potentials relaxed some other structures of this formula and put them higher, and DFT didn't calculate them, so one may still be lower."]}, "run_times": {"this_property": ["r²SCAN single point with band energies, 6 runs (28 atoms, 36 k-points): from 32 s (bands at 24 k-points) to 2.9 min (bands at 249 k-points) on 16 vCPUs, summing to 8.9 min.", "BoltzTraP2, band interpolation and Boltzmann transport (28 atoms, 6 bands, 502 irreducible k-points): 8 s on 4 vCPUs (AMD EPYC).", "Together these used 2.4 vCPU-hours."]}}